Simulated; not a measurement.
{"property": "segregation of a dopant, solute or vacancy to a planar fault", "host": "TiSi2", "host_structure": "C54", "fault": "stacking fault on (0 0 1), with a shift of 1/4[1 1 0]", "guest": "C on a site of Si", "series": ["Guests on sites of Si at the stacking fault on (0 0 1), with a shift of 1/4[1 1 0] in C54 TiSi2"], "definition": "A segregation energy is that of the cell with the guest at a site, less that with it at the reference, 11.8 Å from the fault's middle. A negative one means that the fault binds the guest.", "method": "r²SCAN, with plane waves and PAW, in a fixed periodic cell of 108 sites, in which the faults lie 26 Å apart and the guest 8.2 Å from its images. The learned potential PET-MAD, which knows no charge, relaxed 15 starts, with the guest or its neighbours pushed off each site. r²SCAN relaxed every atom, from each ideal site and from a form off it, keeping each start's symmetry. The plane waves faded out smoothly about a cutoff of 390 eV, with Gaussian smearing of 0.2 eV, and energies are taken to zero width. It was relaxed on 3×3×1 k-points, and its energy is on 9×9×2. The DFT code's search for lower electronic states ran on each final structure, on the coarser mesh, and included magnetic ones. PBEsol and RPBE repeated the main sites as single points on r²SCAN's structures, at 390 and 390 eV. The structures were scaled by 0.996 for PBEsol and 1.011 for RPBE, which brings the pure host to that functional's own volume. There is no spin–orbit coupling, and no vibration or temperature. Neighbours are listed out to 3.07 Å, or to 1.22 times the nearest one's distance if that is more.", "known_errors": "These segregation energies haven't been checked against measurements. Wider or longer cells, or denser k-meshes, moved the energies of ten substitutional solutes in nonmagnetic elemental metals by 0.005 eV (5%) on average, and at most by 0.02. Larger cells weren't tried in compounds. A search with three times the starts and no symmetry changed one of 13 cases drawn at random, none of them an interstitial, by over 0.01 eV. That was Ni in TiN, by 0.06, which can leave its site in several directions. A metal's expansion is an estimate, corrected by the finer mesh's stress and a guessed stiffness, and can differ by 0.05 Å from its relaxed structure's.", "doubts": ["Some of these results are doubtful; see the notes after them."], "segregation_energy_on_the_site_nearest_the_fault's_middle_eV": {"r2SCAN": -0.67, "PBEsol": -0.29, "RPBE": -0.493}, "agreement": "The methods agree on the sign. They span 0.38, or 78% of their mean size.", "sites": [{"height_ang": 1.06, "segregation_energy_eV": {"r2SCAN": -0.67, "PBEsol": -0.29, "RPBE": -0.493}, "r2SCAN": {"without_the_guest": {"neighbours_ang": "1 Si at 2.511, 1 Si at 2.549, 1 Ti at 2.569, 1 Ti at 2.574, 1 Si at 2.658, 1 Ti at 2.710, 1 Ti at 2.740, 1 Si at 2.751, 1 Ti at 2.804, 1 Si at 2.846", "bader_charge_e": -0.62}, "neighbours_ang": "1 Si at 1.878, 1 Si at 1.894, 1 Si at 1.909, 1 Ti at 2.496, 1 Ti at 2.505, 1 Ti at 2.554, 1 Ti at 2.687", "move_off_the_site_ang": 1.76, "bader_charge_e": -2.61, "segregation_on_the_coarser_mesh_eV": -0.642}}, {"height_ang": 3.21, "segregation_energy_eV": {"r2SCAN": -0.244, "PBEsol": -0.138, "RPBE": -0.202}, "r2SCAN": {"without_the_guest": {"neighbours_ang": "1 Si at 2.511, 1 Si at 2.539, 1 Ti at 2.551, 1 Ti at 2.558, 1 Si at 2.679, 1 Ti at 2.720, 1 Si at 2.749, 1 Ti at 2.759, 1 Ti at 2.775, 1 Si at 2.826", "bader_charge_e": -0.63}, "neighbours_ang": "1 Si at 2.025, 1 Si at 2.080, 1 Ti at 2.233, 1 Ti at 2.311, 1 Ti at 2.399, 1 Ti at 2.650, 1 Si at 2.794", "move_off_the_site_ang": 0.85, "bader_charge_e": -1.87, "segregation_on_the_coarser_mesh_eV": -0.225}}, {"height_ang": 5.35, "segregation_energy_eV": {"r2SCAN": -0.044}, "r2SCAN": {"without_the_guest": {"neighbours_ang": "1 Si at 2.518, 1 Si at 2.539, 1 Ti at 2.554, 1 Ti at 2.562, 1 Si at 2.656, 1 Ti at 2.727, 1 Ti at 2.740, 1 Si at 2.786, 1 Ti at 2.786, 1 Si at 2.812", "bader_charge_e": -0.62}, "neighbours_ang": "1 Si at 2.059, 1 Ti at 2.298, 1 Ti at 2.412, 1 Si at 2.435, 1 Ti at 2.497, 1 Ti at 2.518, 1 Si at 2.860, 1 Si at 2.920", "move_off_the_site_ang": 0.5, "bader_charge_e": -1.56, "segregation_on_the_coarser_mesh_eV": -0.035}}, {"height_ang": 9.62, "segregation_energy_eV": {"r2SCAN": -0.013}, "r2SCAN": {"without_the_guest": {"neighbours_ang": "2 Si at 2.521, 2 Ti at 2.546, 1 Si at 2.677, 2 Ti at 2.739, 1 Ti at 2.775, 2 Si at 2.787", "bader_charge_e": -0.62}, "neighbours_ang": "1 Si at 2.082, 1 Ti at 2.265, 1 Ti at 2.409, 1 Si at 2.496, 1 Ti at 2.520, 1 Ti at 2.553, 1 Si at 2.878, 1 Si at 2.930, 1 Si at 3.014, 1 Si at 3.024, 1 Ti at 3.059", "move_off_the_site_ang": 0.44, "bader_charge_e": -1.52, "segregation_on_the_coarser_mesh_eV": -0.026}}, {"height_ang": 11.75, "role": "the reference", "stands_at_eV": 0.0, "r2SCAN": {"without_the_guest": {"neighbours_ang": "2 Si at 2.521, 2 Ti at 2.546, 1 Si at 2.675, 2 Ti at 2.738, 1 Ti at 2.777, 2 Si at 2.789", "bader_charge_e": -0.62}, "neighbours_ang": "1 Si at 2.085, 1 Ti at 2.284, 1 Ti at 2.396, 1 Si at 2.485, 1 Ti at 2.523, 1 Ti at 2.542, 1 Si at 2.886, 1 Si at 2.921, 1 Si at 3.007, 1 Si at 3.034, 1 Ti at 3.069", "move_off_the_site_ang": 0.44, "bader_charge_e": -1.52}}], "relaxation_volume_at_the_reference_from_the_cell's_pressure_r2SCAN_ang3": -6.6, "clean_fault_r2SCAN": {"energy_mJ_per_m2": 186, "expansion_along_the_normal_ang": 0.08, "volume_for_each_site_ang3": 14.01}, "perfect_crystal_r2SCAN": {"space_group": "Fddd (70)", "unstrained_cell_to_which_the_indices_refer": {"a_ang": 8.228, "b_ang": 4.778, "c_ang": 8.523, "alpha": 90.0, "beta": 90.0, "gamma": 90.0}, "bulk_modulus_at_fixed_shape_and_sites_GPa": 151}, "structures_r2SCAN": {"about": "The atoms are those nearest the guest, in Å from it, with z along the fault's normal.", "cell_ang": [[7.115, 4.132, 0.0], [-7.157, 4.132, 0.0], [-1.179, -2.066, 25.653]], "at_a_height_of_1.06_ang": ["C 0.000 0.000 0.000", "Si -0.166 1.339 -1.306", "Si 1.278 0.670 1.226", "Si -1.354 -0.727 1.132", "Ti 2.253 -0.046 -1.072", "Ti 1.086 -2.019 1.011", "Ti -1.228 1.998 1.012", "Ti -2.460 -0.018 -1.081", "Si 1.143 -0.716 3.216", "Si -1.271 0.656 3.202", "Si -1.305 0.618 -3.298", "Si 1.143 -0.780 -3.330", "Si 2.261 2.764 -1.113", "Si 3.559 -0.741 1.033", "Si -1.253 -3.478 1.033", "Si -3.690 0.693 1.035", "Ti 1.122 2.071 3.235", "Ti -1.235 -2.089 3.204", "Ti 1.111 2.018 -3.304", "Ti -1.250 -2.101 -3.304", "Ti -0.094 4.030 -1.084", "Ti -3.623 -2.099 1.016"], "at_the_reference": ["C 0.000 0.000 0.000", "Si 1.077 -0.358 -1.748", "Ti -1.172 0.948 -1.717", "Ti 0.009 -0.924 2.210", "Si -0.032 -2.475 0.222", "Ti -2.305 -0.994 0.252", "Ti 2.306 -1.031 0.282", "Si -1.211 -1.812 -1.893", "Si 2.346 1.717 0.287", "Si -0.063 1.753 2.443", "Si -2.470 1.736 0.298", "Ti -0.050 3.056 0.277", "Si 1.180 2.387 -1.841", "Si -2.362 0.396 2.387", "Si 2.410 0.398 2.394", "Ti 1.176 -3.155 -1.863", "Si -3.615 -0.406 -1.840", "Ti 3.510 0.982 -1.843", "Si 2.351 -2.410 2.387", "Si -2.407 -2.383 2.379", "Si -1.257 -0.396 -3.949", "Ti 1.143 0.974 -3.950", "Si 3.545 -1.748 -1.838", "Si 0.029 -3.751 2.385", "Si 1.181 -1.748 -3.965"]}, "notes_on_the_results": {"doubts": ["An atom moved by 1.8 Å, so a defect has left the site by which it's listed.", "The guest lies 0.44 Å off its site at the reference, and not every direction was tried at each site. "]}, "run_times": ["r²SCAN relaxation of the perfect crystal, in the DFT code (6 atoms): 77 s on 8 vCPUs (AMD EPYC).", "a search of a boundary's structures on the learned potential PET-MAD (36 atoms): 45 s on 16 vCPUs (AMD EPYC).", "r²SCAN relaxation of a fault, with single points of it and of the perfect crystal, in the DFT code (36 atoms): 435 s on 16 vCPUs (AMD EPYC).", "a search of a guest's sites and forms on the learned potential PET-MAD (108 atoms): 51 s on 16 vCPUs (AMD EPYC).", "r²SCAN runs of the wide cell without a guest, in the DFT code, 2 runs (108 atoms): 127 to 273 s each on 16 vCPUs (AMD EPYC).", "r²SCAN relaxation and single point of a guest at one site, in the DFT code, 10 runs (108 atoms): 454 to 1,155 s each on 16 vCPUs (AMD EPYC, Intel Xeon).", "PBEsol search for the perfect crystal's volume, in the DFT code (6 atoms): 32 s on 8 vCPUs (AMD EPYC).", "PBEsol single points on r²SCAN's structures, in the DFT code, 3 runs (108 atoms): 293 to 613 s each on 16 vCPUs (AMD EPYC, Intel Xeon 6975P-C, Intel Xeon Platinum 8488C).", "RPBE search for the perfect crystal's volume, in the DFT code (6 atoms): 28 s on 8 vCPUs (AMD EPYC).", "RPBE single points on r²SCAN's structures, in the DFT code, 3 runs (108 atoms): 437 to 652 s each on 16 vCPUs (Intel Xeon, Intel Xeon 6975P-C)."]}